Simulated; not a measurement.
{"property": "how strain changes a point defect's energies", "host": "4H-SiC", "formula": "SiC", "defect": "B on a site of C paired with an interstitial O", "symbol": "B_C–O_i", "method": "Plane-wave PAW DFT, in a supercell of 400 sites with one k-point at Γ, Gaussian smearing of 0.01 eV and no symmetry, at 0 K and without vibrations, dispersion or spin–orbit coupling. Each charge starts from its own lowest site, structure and spin, which a search of many sites, rebonded shapes and random moves had found in r²SCAN and HSE06, without strain and with an older build. HSE06 relaxed the atoms to 0.005 eV/Å without strain, and to 0.01 at each strain of the series. DD-r²SCAN and r²SCAN each moved the atoms again, without strain. Each method has its own lattice and elastic constants, and its cutoff's middle is 510 eV in HSE06, 570 eV in DD-r²SCAN and 570 eV in r²SCAN. DD-r²SCAN is a dielectric-dependent global hybrid on r²SCAN, whose 15.1% of exact exchange is the inverse of r²SCAN's optical permittivity. G₀W₀ gives only the slope of the host's gap, on r²SCAN's orbitals and lattice and among 6×6×2 k-points. Each relaxed cell was searched for lower electronic states, with an open shell's net spin held. A strained one starts from the unstrained structure and magnetic order, so another form may come lower under strain. Dipoles come from the stress less the perfect supercell's, averaged over the defect's own symmetry. Charged formation energies have Kumagai and Oba's correction, with r²SCAN's static permittivity and its slope in the strain. Their dipoles take the band edge's own slope, in place of the program's estimated offset.", "known_error": "Against measurements, and as a share of their mean size, HSE06 missed the volumes of 12 dopants in Si, Ge, GaAs and diamond by 20% on average, the pressure shifts of 16 levels in Si, Ge, GaAs and InP by 19%, and the traceless dipoles of 6 defects in Si and diamond by 26%, with every clear sign right. Most of those levels' shifts are largely the band's own. No other host was checked, and so no oxide or nitride.", "definitions": "Strain and stress are positive in tension. The conventional cell's a lies along x and its b in the plane of x and y, and tensors are listed as xx, yy, zz, yz, xz and xy. The elastic dipole is minus the formation energy's slope in the strain, with the atoms' chemical potentials fixed. The relaxation volume is that energy's slope in the pressure, where 1 Å³ is 6.24 meV/GPa. It's the crystal's change of volume at a fixed number of sites. An atom's listed neighbours are only its nearest, and may leave out bonds that are over about a tenth longer. A charged defect's values depend on where its electrons go, and have the Fermi level tied to the valence band's top unless they name the conduction band. Where a strain splits either edge, dipoles and slopes take its mean, while the series takes the highest valence state and the lowest conduction one. Under biaxial strain the crystal is a film on the named plane with a free face, and under uniaxial stress a bar along the named direction with free sides, both by linear elasticity. Slopes are for the printed orientation under each equivalent plane or direction. The series takes at each sign the one that lowers the energy most, as if the defect could turn. Each charge is oriented and turned by itself, so the difference of two charges' printed slopes needn't be a level's. The values hold only for the printed form and its copies under the host's symmetry. Any form on an unlike site or along an unlike bond (basal instead of along c, or the reverse) wasn't strained, though it can lie close in energy and have slopes of the other sign.", "notes": [], "host_crystal": {"space_group": "P6_3mc", "a_b_c_Å": {"HSE06": [3.073, 3.073, 10.056], "DD-r²SCAN": [3.069, 3.069, 10.048], "r²SCAN": [3.078, 3.078, 10.077]}, "volume_per_atom_Å3": {"HSE06": 10.28, "DD-r²SCAN": 10.25, "r²SCAN": 10.33}, "bulk_modulus_GPa": {"HSE06": 232, "DD-r²SCAN": 235, "r²SCAN": 227}, "elastic_constants_in_HSE06_GPa": {"C11": 528, "C12": 115, "C13": 57, "C33": 577, "C44": 171, "C66": 207}, "band_gap_eV": {"HSE06": 3.15, "DD-r²SCAN": 3.51, "r²SCAN": 2.61}, "gap_under_pressure_meV_per_GPa": {"HSE06": 2.3, "DD-r²SCAN": 3.0, "r²SCAN": 2.3, "G₀W₀": 4.4}, "dipole_to_add_per_unit_charge_for_the_conduction_band_in_HSE06_eV": [-2.6, -2.6, 6.8, 0.0, 0.0, 0.0]}, "states": [{"charge": 2, "net_spin_μB": 1, "structure_in_HSE06": {"point_group_within_0.04_Å": "m", "in_words": "One O lies between the sites, with 1 B at 1.32 Å and 2 Si at 1.80 to 1.83 Å. One B has 1 O at 1.32 Å and 2 Si at 1.96 Å, and lies 0.50 Å from a site of C, which in the perfect crystal has 4 neighbours at a mean 1.88 Å. The host's other largest moves are Si by 0.37 Å, Si by 0.34 Å, Si by 0.34 Å and Si by 0.31 Å. The largest moments, in μB, are 0.21 on B, 0.13 on O, 0.11 on Si and 0.11 on Si.", "nearest_atoms_Å": ["O 0.47 -0.27 -0.37", "B -0.47 0.27 0.37", "Si 1.70 -0.98 0.73", "Si 0.00 0.00 -2.12", "Si -1.93 -0.94 0.88", "Si -0.15 2.14 0.88"]}, "Bader_charges_and_volumes_in_HSE06": "O -1.74 e and 11.0 Å³; B -0.10 e and 9.9 Å³; the perfect host's C -2.87 e and 16.3 Å³; the perfect host's Si +2.87 e and 4.3 Å³", "elastic_dipole_eV": {"HSE06": [23.8, 19.1, 7.9, 3.7, -6.5, -4.1], "DD-r²SCAN": [24.1, 19.2, 8.1, 3.9, -6.7, -4.2], "r²SCAN": [24.1, 19.0, 8.3, 3.8, -6.6, -4.4]}, "relaxation_volume_Å3": {"HSE06": 11.7, "DD-r²SCAN": 11.6, "r²SCAN": 12.1}, "relaxation_volume_with_the_Fermi_level_at_the_conduction_band_Å3": {"HSE06": 12.4, "DD-r²SCAN": 12.6, "r²SCAN": 12.8}, "slopes_of_the_formation_energy": {"meV_per_%_of_biaxial_strain": {"(0 0 1)": {"HSE06": -414, "DD-r²SCAN": -418, "r²SCAN": -417}}, "meV_per_%_of_strain_under_uniaxial_stress": {"[1 0 0], [0 1 0]": {"HSE06": -192, "DD-r²SCAN": -196, "r²SCAN": -198}, "[1 1 0]": {"HSE06": -107, "DD-r²SCAN": -108, "r²SCAN": -105}}}}, {"charge": 1, "net_spin_μB": 0, "structure_in_HSE06": {"point_group_within_0.1_Å": "m", "in_words": "One B has 1 O at 1.38 Å and 2 Si at 1.90 Å, and lies 0.50 Å from a site of C, which in the perfect crystal has 4 neighbours at a mean 1.88 Å. One O lies between the sites, with 1 B at 1.38 Å and 2 Si at 1.74 to 1.76 Å. The host's other largest moves are Si by 0.33 Å.", "nearest_atoms_Å": ["B 0.00 -0.57 0.39", "O 0.00 0.57 -0.39", "Si 0.00 1.92 0.71", "Si 0.00 0.00 -2.06", "Si 1.73 -1.19 0.87", "Si -1.73 -1.19 0.87"]}, "Bader_charges_and_volumes_in_HSE06": "B -0.57 e and 10.9 Å³; O -1.78 e and 10.7 Å³", "elastic_dipole_eV": {"HSE06": [18.2, 25.1, 9.8, -8.7, 0.0, 0.0], "DD-r²SCAN": [18.3, 25.5, 10.0, -9.0, 0.0, 0.0], "r²SCAN": [18.0, 25.1, 9.9, -8.6, 0.0, 0.0]}, "relaxation_volume_Å3": {"HSE06": 12.2, "DD-r²SCAN": 12.2, "r²SCAN": 12.5}, "relaxation_volume_with_the_Fermi_level_at_the_conduction_band_Å3": {"HSE06": 12.5, "DD-r²SCAN": 12.7, "r²SCAN": 12.8}, "slopes_of_the_formation_energy": {"meV_per_%_of_biaxial_strain": {"(0 0 1)": {"HSE06": -414, "DD-r²SCAN": -419, "r²SCAN": -414}}, "meV_per_%_of_strain_under_uniaxial_stress": {"[1 0 0]": {"HSE06": -122, "DD-r²SCAN": -124, "r²SCAN": -123}, "[1 1 0], [0 1 0]": {"HSE06": -184, "DD-r²SCAN": -189, "r²SCAN": -187}}}}, {"charge": -1, "net_spin_μB": 0, "structure_in_HSE06": {"point_group_within_0.1_Å": "m", "in_words": "One O lies between the sites, with 1 B at 1.43 Å and 1 Si at 1.58 Å. One B has 1 O at 1.43 Å and 3 Si at 1.89 to 1.90 Å, and lies 0.40 Å from a site of C, which in the perfect crystal has 4 neighbours at a mean 1.88 Å. The host's other largest moves are Si by 0.46 Å and C by 0.31 Å.", "nearest_atoms_Å": ["O 0.43 0.25 0.51", "B -0.43 -0.25 -0.51", "Si 1.79 1.03 0.42", "Si -0.12 -0.07 -2.37", "Si -0.22 -2.01 0.17", "Si -1.85 0.81 0.17", "C 1.65 0.95 2.29"]}, "Bader_charges_and_volumes_in_HSE06": "O -1.70 e and 10.3 Å³; B -1.49 e and 12.8 Å³", "elastic_dipole_eV": {"HSE06": [27.8, 18.4, 15.8, 3.9, 6.8, 8.2], "DD-r²SCAN": [28.6, 18.8, 16.1, 4.1, 7.1, 8.5], "r²SCAN": [27.9, 18.1, 15.8, 4.0, 6.9, 8.5]}, "relaxation_volume_Å3": {"HSE06": 14.2, "DD-r²SCAN": 14.4, "r²SCAN": 14.6}, "relaxation_volume_with_the_Fermi_level_at_the_conduction_band_Å3": {"HSE06": 13.9, "DD-r²SCAN": 13.9, "r²SCAN": 14.2}, "slopes_of_the_formation_energy": {"meV_per_%_of_biaxial_strain": {"(0 0 1)": {"HSE06": -430, "DD-r²SCAN": -444, "r²SCAN": -433}}, "meV_per_%_of_strain_under_uniaxial_stress": {"[1 0 0], [1 1 0]": {"HSE06": -227, "DD-r²SCAN": -236, "r²SCAN": -232}, "[0 1 0]": {"HSE06": -56, "DD-r²SCAN": -59, "r²SCAN": -56}}}}], "levels": [{"transition": "(+2/+1)", "notes": ["In r²SCAN it lies outside the gap."], "above_the_valence_band_eV": {"HSE06": 0.03, "DD-r²SCAN": 0.17, "r²SCAN": -0.18}, "growth_of_its_distance_from_the_valence_band_meV_per_GPa": {"HSE06": 3, "DD-r²SCAN": 3, "r²SCAN": 3}, "growth_of_its_distance_from_the_conduction_band_meV_per_GPa": {"HSE06": -1, "DD-r²SCAN": 0, "r²SCAN": 0}}, {"transition": "(+1/-1)", "above_the_valence_band_eV": {"HSE06": 1.83, "DD-r²SCAN": 1.98, "r²SCAN": 1.42}, "growth_of_its_distance_from_the_valence_band_meV_per_GPa": {"HSE06": 6, "DD-r²SCAN": 7, "r²SCAN": 7}, "growth_of_its_distance_from_the_conduction_band_meV_per_GPa": {"HSE06": -4, "DD-r²SCAN": -4, "r²SCAN": -4}}], "agreement_of_the_methods": "Each of the defect's volumes and slopes has 3 methods. Of the 17 that aren't close to zero, they agree on every sign, and their range is a median 3% of the largest size. They agree on the order of the charges' volumes.", "series_in_HSE06": {"hydrostatic_pressure": {"volume_change_%": [-1.5, 0.0, 1.5], "pressure_GPa": [3.6, 0.0, -3.38], "band_gap_eV": [3.153, 3.146, 3.138], "charge_+2": {"change_in_formation_energy_meV": [258, 0, -250], "the_same_at_the_conduction_band_meV": [271, 0, -266], "mean_distance_from_O_to_its_1_nearest_B_Å": [1.316, 1.318, 1.319], "mean_distance_from_B_to_its_1_nearest_O_Å": [1.316, 1.318, 1.319]}, "charge_+1": {"change_in_formation_energy_meV": [268, 0, -261], "the_same_at_the_conduction_band_meV": [275, 0, -269], "mean_distance_from_B_to_its_1_nearest_O_Å": [1.375, 1.377, 1.38], "mean_distance_from_O_to_its_1_nearest_B_Å": [1.375, 1.377, 1.38]}, "charge_-1": {"change_in_formation_energy_meV": [312, 0, -307], "mean_distance_from_O_to_its_1_nearest_B_Å": [1.422, 1.425, 1.427], "mean_distance_from_B_to_its_1_nearest_O_Å": [1.422, 1.425, 1.427]}, "(+2/+1)_above_the_valence_band_eV": [0.043, 0.032, 0.021], "(+1/-1)_above_the_valence_band_eV": [1.848, 1.826, 1.803]}, "biaxial_strain_on_(0 0 1)": {"strain_%": [-2.0, -1.0, 0.0, 1.0, 2.0], "stress_GPa": [-13.7, -6.58, 0.0, 6.06, 11.62], "volume_change_per_unit_strain": 1.8, "band_gap_eV": [2.986, 3.073, 3.146, 3.145, 3.042], "rise_of_the_valence_top_beyond_its_mean_slope_meV": [13, 3, 0, 64, 161], "charge_+2": {"change_in_formation_energy_meV": [837, 417, 0, -291, -518], "the_same_at_the_conduction_band_meV": [517, 271, 0, -294, -726], "mean_distance_from_O_to_its_1_nearest_B_Å": [1.313, 1.316, 1.318, 1.32, 1.322], "mean_distance_from_B_to_its_1_nearest_O_Å": [1.313, 1.316, 1.318, 1.32, 1.322]}, "charge_+1": {"change_in_formation_energy_meV": [826, 414, 0, -352, -669], "the_same_at_the_conduction_band_meV": [666, 341, 0, -353, -773], "mean_distance_from_B_to_its_1_nearest_O_Å": [1.37, 1.374, 1.377, 1.381, 1.384], "mean_distance_from_O_to_its_1_nearest_B_Å": [1.37, 1.374, 1.377, 1.381, 1.384]}, "charge_-1": {"change_in_formation_energy_meV": [857, 430, 0, -490, -1007], "mean_distance_from_O_to_its_1_nearest_B_Å": [1.421, 1.423, 1.425, 1.427, 1.429], "mean_distance_from_B_to_its_1_nearest_O_Å": [1.421, 1.423, 1.425, 1.427, 1.429]}, "(+2/+1)_above_the_valence_band_eV": [0.021, 0.029, 0.032, -0.028, -0.119], "notes": ["At +1% and +2%, (+2/+1) lies in the valence band, so the charge +2 isn't stable in the gap there, though the supercell holds it."], "(+1/-1)_above_the_valence_band_eV": [1.842, 1.834, 1.826, 1.757, 1.657]}, "uniaxial_stress_along_[1 0 0]_unless_another_is_named": {"strain_%": [-1.0, 0.0, 1.0], "stress_GPa": [-5.12, 0.0, 4.87], "volume_change_per_unit_strain": 0.71, "band_gap_eV": [3.04, 3.146, 3.069], "rise_of_the_valence_top_beyond_its_mean_slope_meV": [55, 0, 50], "charge_+2": {"direction": ["[1 1 0]", null, "[1 0 0]"], "change_in_formation_energy_meV": [213, 0, -98], "the_same_at_the_conduction_band_meV": [1, 0, -252], "mean_distance_from_O_to_its_1_nearest_B_Å": [1.318, 1.318, 1.319], "mean_distance_from_B_to_its_1_nearest_O_Å": [1.318, 1.318, 1.319]}, "charge_+1": {"direction": ["[1 0 0]", null, "[1 1 0]"], "change_in_formation_energy_meV": [177, 0, -138], "the_same_at_the_conduction_band_meV": [71, 0, -215], "mean_distance_from_B_to_its_1_nearest_O_Å": [1.376, 1.377, 1.379], "mean_distance_from_O_to_its_1_nearest_B_Å": [1.376, 1.377, 1.379]}, "charge_-1": {"direction": ["[0 1 0]", null, "[1 0 0]"], "change_in_formation_energy_meV": [-1, 0, -278], "mean_distance_from_O_to_its_1_nearest_B_Å": [1.424, 1.425, 1.426], "mean_distance_from_B_to_its_1_nearest_O_Å": [1.424, 1.425, 1.426]}, "(+2/+1)_above_the_valence_band_eV": [-0.004, 0.032, -0.008], "notes": ["At -1% and +1%, (+2/+1) lies in the valence band, so the charge +2 isn't stable in the gap there, though the supercell holds it."], "(+1/-1)_above_the_valence_band_eV": [1.737, 1.826, 1.756]}}, "run_times": ["HSE06 relaxation and search for lower states of the perfect supercell, in the DFT code (400 atoms): 40 s on one H200.", "HSE06 relaxation and search for lower states, in the DFT code, 3 runs (401 atoms): 49 to 53 s each on one H200.", "HSE06 relaxations and searches for lower states under strain of the perfect supercell, in the DFT code, 3 runs (400 atoms): 72 to 78 s each on one H200.", "HSE06 relaxations and searches for lower states under strain of the perfect supercell, in the DFT code, 2 runs (400 atoms): 73 to 140 s each on one H100.", "HSE06 relaxations and searches for lower states under strain, in the DFT code, 3 runs (401 atoms): 243 to 324 s each on one H200.", "DD-r²SCAN relaxation and search for lower states of the perfect supercell, in the DFT code (400 atoms): 55 s on one H200.", "DD-r²SCAN relaxation and search for lower states, in the DFT code, 3 runs (401 atoms): 56 to 73 s each on one H200.", "r²SCAN relaxation and search for lower states of the perfect supercell, in the DFT code (400 atoms): 135 s on 16 vCPUs (AMD EPYC).", "r²SCAN relaxation and search for lower states, in the DFT code, 3 runs (401 atoms): 180 to 742 s each on 16 vCPUs (AMD EPYC, Intel Xeon)."]}